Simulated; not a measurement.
{"material": "amorphous Al₇₁Si₂₄Y₅ oxide", "family": "silicate, aluminate and oxynitride glasses", "design": {"Al": 71, "Mg": 0, "Sr": 0, "La": 0, "Y": 5, "Sc": 0, "Ta": 0, "Ti": 0, "nitrogen": 0}, "nominal_atomic_percent": {"Al": 27.1, "Si": 9.16, "Y": 1.91, "O": 61.83}, "method": "One small cell of this glass, which a learned potential quenched from the melt. r²SCAN in the DFT code relaxed the atoms without spin, in a cell whose volume the potential had set, and HSE06 was run on the result. A gap lies between a cell's highest filled and lowest empty levels at Γ, so tail and defect states count. The formation energy is from the elements' crystals and O₂ and N₂ molecules, with no correction. The quench is many orders of magnitude faster than any real melt's, and the glass has no hydrogen or pores, so a deposited film may be denser or lighter. This composition may crystallise or unmix when it is really melted.", "check_against_measurements": "None of these values has been checked against measurements.", "atoms_in_the_cell": {"Al": 22, "O": 50, "Si": 7, "Y": 2}, "shows_crystalline_order": false, "formation_energy_ev_per_atom": -3.112, "r2scan_gap_ev": 4.488, "hse06_gap_ev": 5.584, "relaxation": {"converged": true, "steps": 6, "energy_change_ev": -0.06, "largest_force_left_ev_per_angstrom": 0.027}, "structure_from_the_learned_potential": {"cubic_cell_side_angstrom": 10.015, "positions_angstrom": {"Al": [[8.014, 0.99, 1.123], [5.857, 4.676, 2.544], [6.871, 8.279, 6.537], [5.357, 0.89, 5.573], [5.143, 2.393, 0.582], [4.222, 2.982, 7.924], [2.661, 8.336, 7.76], [7.752, 6.576, 8.695], [9.171, 8.925, 8.969], [5.203, 0.106, 8.451], [0.794, 1.576, 8.452], [2.511, 2.317, 5.657], [9.537, 6.293, 2.402], [1.187, 5.316, 5.207], [0.608, 9.984, 6.27], [7.573, 3.105, 4.688], [2.566, 9.575, 0.16], [3.412, 0.719, 3.0], [6.2, 7.461, 3.65], [2.325, 2.62, 0.848], [6.409, 1.315, 3.217], [0.956, 6.772, 9.895]], "O": [[7.94, 4.832, 8.952], [1.605, 3.626, 4.737], [0.678, 3.287, 8.786], [3.761, 7.092, 7.138], [9.85, 0.173, 7.932], [0.637, 5.273, 6.831], [7.953, 8.298, 7.862], [4.299, 5.39, 2.031], [6.74, 5.87, 3.409], [7.242, 4.141, 6.005], [3.749, 1.95, 1.731], [5.252, 1.802, 8.865], [1.975, 5.564, 9.098], [2.514, 6.339, 4.764], [2.723, 3.741, 7.216], [2.444, 1.216, 4.306], [1.209, 3.233, 2.068], [3.534, 9.647, 8.615], [6.347, 3.172, 3.355], [8.914, 9.804, 0.373], [7.238, 8.459, 4.777], [1.681, 8.672, 6.432], [4.233, 2.014, 6.341], [6.652, 6.516, 7.005], [8.421, 2.6, 0.521], [6.014, 9.317, 9.712], [7.948, 0.305, 2.901], [4.965, 0.481, 3.865], [6.279, 1.329, 1.432], [6.915, 1.494, 5.057], [9.34, 7.14, 9.414], [5.844, 8.233, 2.139], [6.181, 4.012, 0.795], [1.117, 6.671, 1.616], [8.62, 5.114, 1.472], [1.393, 1.518, 6.754], [4.022, 7.605, 0.401], [4.81, 5.257, 5.572], [0.182, 5.241, 3.712], [4.635, 7.62, 4.51], [5.314, 4.399, 7.921], [1.767, 1.171, 9.927], [9.525, 9.729, 4.977], [2.85, 9.417, 1.916], [9.013, 7.829, 3.057], [5.704, 9.63, 6.798], [9.147, 2.896, 3.935], [6.359, 6.767, 9.854], [1.628, 8.302, 9.312], [3.605, 3.381, 9.766]], "Si": [[8.562, 9.122, 3.878], [3.906, 6.618, 5.586], [7.916, 4.126, 0.384], [6.065, 5.021, 6.604], [5.627, 8.045, 0.567], [0.497, 3.564, 3.461], [1.444, 4.46, 7.981]], "Y": [[4.398, 5.485, 9.735], [3.128, 7.2, 2.55]]}}, "structure_relaxed_by_dft": {"cubic_cell_side_angstrom": 10.015, "positions_angstrom": {"Al": [[8.001, 0.983, 1.113], [5.897, 4.679, 2.551], [6.872, 8.271, 6.538], [5.362, 0.889, 5.571], [5.136, 2.39, 0.582], [4.225, 2.983, 7.914], [2.646, 8.338, 7.754], [7.76, 6.567, 8.706], [9.174, 8.925, 8.974], [5.193, 0.102, 8.452], [0.764, 1.595, 8.453], [2.499, 2.31, 5.652], [9.531, 6.291, 2.403], [1.194, 5.309, 5.208], [0.605, 9.999, 6.273], [7.59, 3.097, 4.703], [2.549, 9.58, 0.159], [3.397, 0.738, 2.996], [6.212, 7.452, 3.644], [2.302, 2.633, 0.821], [6.416, 1.324, 3.224], [0.96, 6.781, 9.906]], "O": [[7.958, 4.825, 8.954], [1.618, 3.629, 4.725], [0.714, 3.31, 8.821], [3.746, 7.102, 7.118], [9.839, 0.176, 7.936], [0.655, 5.276, 6.838], [7.945, 8.293, 7.874], [4.335, 5.394, 2.035], [6.778, 5.873, 3.417], [7.236, 4.138, 6.009], [3.728, 1.959, 1.714], [5.251, 1.798, 8.863], [1.993, 5.583, 9.096], [2.518, 6.338, 4.755], [2.73, 3.747, 7.206], [2.414, 1.196, 4.307], [1.196, 3.243, 2.051], [3.524, 9.647, 8.614], [6.372, 3.173, 3.367], [8.881, 9.769, 0.389], [7.234, 8.46, 4.769], [1.682, 8.694, 6.423], [4.22, 1.997, 6.341], [6.648, 6.511, 7.008], [8.436, 2.584, 0.509], [5.991, 9.321, 9.727], [7.945, 0.313, 2.904], [4.955, 0.52, 3.863], [6.275, 1.335, 1.439], [6.926, 1.489, 5.07], [9.343, 7.137, 9.426], [5.762, 8.195, 2.144], [6.198, 4.002, 0.804], [1.129, 6.668, 1.626], [8.637, 5.098, 1.468], [1.366, 1.541, 6.755], [4.007, 7.577, 0.379], [4.819, 5.258, 5.562], [0.177, 5.246, 3.725], [4.637, 7.6, 4.503], [5.314, 4.4, 7.916], [1.744, 1.17, 9.921], [9.528, 9.732, 4.974], [2.859, 9.423, 1.911], [9.012, 7.843, 3.034], [5.697, 9.621, 6.799], [9.161, 2.885, 3.944], [6.368, 6.771, 9.869], [1.611, 8.316, 9.304], [3.605, 3.378, 9.755]], "Si": [[8.567, 9.135, 3.876], [3.904, 6.606, 5.581], [7.932, 4.112, 0.381], [6.066, 5.019, 6.602], [5.6, 8.036, 0.554], [0.502, 3.572, 3.458], [1.468, 4.471, 7.985]], "Y": [[4.432, 5.471, 9.767], [3.171, 7.213, 2.553]]}}, "run_times": ["a learned potential's quench at 7 K/ps in LAMMPS, 4 melts to a run, 4 runs (398 to 401 atoms): 4,414 to 4,546 s each on 4 vCPUs (AMD EPYC).", "a learned potential's quench of 6 small cells in LAMMPS (81 atoms): 176 s on 4 vCPUs (AMD EPYC).", "r²SCAN relaxation, 6 runs (79 to 81 atoms): 12 to 42 s each on 16 vCPUs (AMD EPYC, Intel Xeon).", "r²SCAN single point, 6 runs (79 to 81 atoms): 5 to 11 s each on 16 vCPUs (AMD EPYC, Intel Xeon).", "HSE06 single point, 6 runs (79 to 81 atoms): 11 to 25 s each on 16 vCPUs (AMD EPYC)."]}